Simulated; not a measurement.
{"series": "Wet etching of SiF₃–NHSiH₃ by HF₂⁻", "what_changes": "the number of explicit waters", "about": "These values are gathered from the members' own records, and the series may have further members that aren't given here. A pair of members is compared in the methods that have both. The methods disagree on it if two put it in opposite orders, each by more than any stated margin, and it's otherwise too close to tell if one is within that margin. Signs are counted likewise. A percentage is null where the mean size is within the margin. Agreement between methods doesn't show that they're right.", "quantities": [{"quantity": "the free-energy barrier at 25 °C, in kJ/mol, as the largest rise from the separate reactants, their complex or an intermediate", "methods_and_checks": ["Each cluster is a free molecule, whose name gives the bond that breaks after a dash, or as atoms 1 and 2 of its SMILES, and one step's rate isn't a film's etch rate. The functionals' values are def2-TZVPD single points by PySCF 2.15.1, in SMD water unless another continuum is named, on B3LYP-D4's structures, which a learned potential proposed, and with B3LYP-D4's vibrations. Any CCSD(T) is Psi4 1.11's DLPNO, with MP2's correction to the basis limit and ωB97M-V's solvation. The separate reactants are the cluster alone, and the etchant with its waters, each at 1 mol/L but for water, which is pure. Every method's barrier is along the path whose top is the lowest found by ωB97M-V, though it may start from a minimum beside that path, and every method's highest free energy is on that same path, which needn't be the lowest by the other methods. These calculations missed their check against measurements. ωB97M-V's barriers are 13 kJ/mol (17%) off on average for molecules in water, and order 49 of 53 clearly different pairs rightly, but its differences are about as far off as the measured ones are large. Against films' etch rates it's 27 kJ/mol (30%) off for Si, Ge and their compounds, and 44 (54%) too low for metals' oxides. It orders only 24 of 35 clear pairs of films rightly, and wrongly makes nitride faster than silica in dilute HF, and Ge slower than Si in H₂O₂.", {"for": ["no further water molecules", "1 further water molecule"], "about": "The continuum alone hydrates a small ion too weakly, so with few waters the separate reactants lie too high, by tens of kJ/mol where there are none, and the levels above them are too low. The barrier can still be much higher, with so little water to carry a proton or hydrate the group that leaves."}], "members": [{"member": "no further water molecules", "note": "Associative.", "PBE0-D3(BJ)": 38.4, "r²SCAN-D4": 32.7, "LC-ωPBE-D3(BJ)": 37.7, "CCSD(T)": 45.7, "ωB97M-V in C-PCM": 42.4}, {"member": "1 further water molecule", "note": "Associative. Its record lists a doubt.", "PBE0-D3(BJ)": 31.7, "r²SCAN-D4": 28.2, "LC-ωPBE-D3(BJ)": 30.5, "CCSD(T)": 37.8, "ωB97M-V in C-PCM": 36.7}, {"member": "2 further water molecules", "note": "Associative. Its record lists a doubt.", "PBE0-D3(BJ)": 34.1, "r²SCAN-D4": 31.3, "LC-ωPBE-D3(BJ)": 37.0, "CCSD(T)": 36.0, "ωB97M-V in C-PCM": 31.7}, {"member": "3 further water molecules", "note": "Associative. Its record lists a doubt.", "PBE0-D3(BJ)": 33.0, "r²SCAN-D4": 28.5, "LC-ωPBE-D3(BJ)": 37.3, "CCSD(T)": 39.1, "ωB97M-V in C-PCM": 34.3}, {"member": "4 further water molecules", "note": "Associative. Its record lists a doubt.", "PBE0-D3(BJ)": 34.6, "r²SCAN-D4": 29.1, "LC-ωPBE-D3(BJ)": 36.4, "ωB97M-V in C-PCM": 31.6}, {"member": "6 further water molecules", "note": "Associative. Its record lists a doubt.", "PBE0-D3(BJ)": 32.7, "r²SCAN-D4": 35.8, "LC-ωPBE-D3(BJ)": 32.9, "ωB97M-V in C-PCM": 42.7}]}, {"quantity": "the path's highest free energy above the separate reactants at 25 °C, in kJ/mol", "methods_and_checks": ["Each cluster is a free molecule, whose name gives the bond that breaks after a dash, or as atoms 1 and 2 of its SMILES, and one step's rate isn't a film's etch rate. The functionals' values are def2-TZVPD single points by PySCF 2.15.1, in SMD water unless another continuum is named, on B3LYP-D4's structures, which a learned potential proposed, and with B3LYP-D4's vibrations. Any CCSD(T) is Psi4 1.11's DLPNO, with MP2's correction to the basis limit and ωB97M-V's solvation. The separate reactants are the cluster alone, and the etchant with its waters, each at 1 mol/L but for water, which is pure. Every method's barrier is along the path whose top is the lowest found by ωB97M-V, though it may start from a minimum beside that path, and every method's highest free energy is on that same path, which needn't be the lowest by the other methods. These calculations missed their check against measurements. ωB97M-V's barriers are 13 kJ/mol (17%) off on average for molecules in water, and order 49 of 53 clearly different pairs rightly, but its differences are about as far off as the measured ones are large. Against films' etch rates it's 27 kJ/mol (30%) off for Si, Ge and their compounds, and 44 (54%) too low for metals' oxides. It orders only 24 of 35 clear pairs of films rightly, and wrongly makes nitride faster than silica in dilute HF, and Ge slower than Si in H₂O₂.", {"for": ["no further water molecules", "1 further water molecule"], "about": "The continuum alone hydrates a small ion too weakly, so with few waters the separate reactants lie too high, by tens of kJ/mol where there are none, and the levels above them are too low. The barrier can still be much higher, with so little water to carry a proton or hydrate the group that leaves."}], "members": [{"member": "no further water molecules", "PBE0-D3(BJ)": 17.0, "r²SCAN-D4": 11.7, "LC-ωPBE-D3(BJ)": 20.0, "CCSD(T)": 16.0, "ωB97M-V in C-PCM": 15.6}, {"member": "1 further water molecule", "PBE0-D3(BJ)": 24.6, "r²SCAN-D4": 19.9, "LC-ωPBE-D3(BJ)": 27.2, "CCSD(T)": 26.4, "ωB97M-V in C-PCM": 26.8}, {"member": "2 further water molecules", "PBE0-D3(BJ)": 34.1, "r²SCAN-D4": 23.0, "LC-ωPBE-D3(BJ)": 37.0, "CCSD(T)": 36.0, "ωB97M-V in C-PCM": 31.7}, {"member": "3 further water molecules", "PBE0-D3(BJ)": 33.0, "r²SCAN-D4": 27.9, "LC-ωPBE-D3(BJ)": 37.3, "CCSD(T)": 39.1, "ωB97M-V in C-PCM": 34.3}, {"member": "4 further water molecules", "PBE0-D3(BJ)": 34.6, "r²SCAN-D4": 29.1, "LC-ωPBE-D3(BJ)": 36.4, "ωB97M-V in C-PCM": 31.6}, {"member": "6 further water molecules", "PBE0-D3(BJ)": 32.7, "r²SCAN-D4": 35.8, "LC-ωPBE-D3(BJ)": 30.2, "ωB97M-V in C-PCM": 42.7}]}]}